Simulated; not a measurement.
{"formula": "Cu6TiNbS8", "space_group": "P-4m2", "property": "plasma frequency and Fermi velocity", "method": {"name": "r²SCAN", "program": "The DFT code and BoltzTraP2 26.3.1", "known_error": "In our tests on 28 metals, its plasma frequencies missed the measured ones by 13% in the median and were mostly too high, most of all in the magnets Fe and FeSn, at 1.7 and 2.6 times the measured."}, "notes": ["BoltzTraP2 interpolated the bands from 80 irreducible k-points. The sums over the Fermi surface are at 300 K, without spin–orbit coupling. The plasma frequency is Drude's, unscreened. All electrons are taken to have one mean free path λ, which isn't calculated. Correlations that make electrons heavier are left out."], "values": {"plasma_frequency_eV": 1.51, "rms_fermi_velocity_1e5_m_per_s": 1.73, "resistivity_times_mean_free_path_1e-16_ohm_m2": 40.0, "lowest_plasma_frequency_eV": 1.49, "highest_plasma_frequency_eV": 1.55, "resistivity_times_mean_free_path_along_best_axis_1e-16_ohm_m2": 37.6, "resistivity_times_mean_free_path_along_worst_axis_1e-16_ohm_m2": 41.3}, "structure": {"cell": {"a": 7.741, "c": 5.478}, "sites": [["Cu", "1a", 0, 0, 0], ["Cu", "1b", 0.5, 0.5, 0], ["Cu", "4i", 0.2511, 0.2511, 0.5], ["Ti", "1c", 0.5, 0.5, 0.5], ["Nb", "1d", 0, 0, 0.5], ["S", "4j", 0.2433, 0, 0.2575], ["S", "4k", 0.2615, 0.5, 0.2606]], "relaxed_in": "r²SCAN", "starting_structure": "a guess, made by putting other elements into another crystal's structure, and relaxing or resizing it with learned potentials"}, "ground_state": {"method": "r²SCAN", "program": "dft", "energy_above_hull_meV_per_atom": 13, "magnetic_order": "none"}, "notes_on_the_results": {"notes": ["The plasma frequency is 1.49 eV in the ab plane and 1.55 along c, with a root mean square of 1.51. On their own k-mesh, these sums have 0.60 states per eV and atom at the Fermi level.", "The resistivity times λ is 41.3 × 10⁻¹⁶ Ω m² in the ab plane and 37.6 along c, with a harmonic mean of 40.0.", "The remaining notes are on the crystal's structure and ground state.", "The ground state's Fermi level lies about 0.2 eV below a gap of about 1.8 eV, with 1 hole between them for every 16 atoms."]}, "run_times": {"this_property": ["r²SCAN single point with band energies, 3 runs (16 atoms, 175 k-points): from 18 s (bands at 36 k-points) to 65 s (bands at 320 k-points) on 16 vCPUs, summing to 1.7 min.", "BoltzTraP2, band interpolation and Boltzmann transport, 2 runs (16 atoms, 6 bands): 3 s (36 irreducible k-points) and 3 s (80 irreducible k-points) on 4 vCPUs (AMD EPYC).", "Together these used 28 vCPU-minutes."]}}